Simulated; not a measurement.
{"property": "migration barrier, by several methods", "host": "LiCl", "host_structure": "rock-salt", "defect": "vacancy of Cl", "charge": 1, "unpaired_electrons": 0, "definition": "One hop of an atom of Cl into the fully charged vacancy, over the shortest distance between two sites of that element (in r²SCAN's perfect crystal, 3.61 Å), counted from the lower of its two ends. It had one elastic band, and no other path or form was sought, so it needn't be the barrier to long-range diffusion. That charge needn't be the stable one.", "in_every_method": "The structures are r²SCAN's, in fixed supercells on the host's r²SCAN lattice, and the other methods' values are at those. A method shares the doubts of those that it builds on. There is no zero-point, thermal or spin–orbit term, and the two functionals have no added dispersion term. The supercells have no spin polarisation. A charged cell has a uniform background, and no correction, which would nearly cancel in a barrier.", "check_against_measurements": "The measured barriers were in cubic halides, LiH, MgO and SrTiO₃, and all but one were under 1 eV, so they say little of other oxides, nitrides or higher charges, whose errors may be several times as large.", "methods": [{"method": "r²SCAN", "program": "dft", "how": "Plane-wave PAW DFT at 520 eV, in 216 sites. The structures were relaxed with Γ alone, and the value is from single points with one mean-value k-point.", "known_error": "It missed 18 measured barriers of vacancies in simple salts and oxides by 0.10 eV on average (at worst 0.34 too low).", "barrier_eV": 0.77, "energies_of_the_band's_images_as_relaxed_eV": [0.0, 0.14, 0.55, 0.77, 0.55, 0.14, 0.0]}, {"method": "HSE06", "program": "dft", "how": "r²SCAN's value, plus the change from r²SCAN to HSE06 in self-consistent single points, in 64 sites at 520 eV with one mean-value k-point.", "known_error": "It missed 18 measured barriers of vacancies in simple salts and oxides by 0.12 eV on average (at worst 0.38 too low).", "barrier_eV": 0.7}, {"method": "RPA+ on r²SCAN's orbitals", "program": "dft", "how": "r²SCAN's value, plus the change from r²SCAN to exact exchange with random-phase correlation and a local short-range correction, evaluated once on r²SCAN's orbitals. That is for the whole cell of 64 sites at 500 eV, without the cores' correlation, at the one k-point (½, ½, 0).", "known_error": "It missed 18 measured barriers of vacancies in simple salts and oxides by 0.09 eV on average (at worst 0.33 too low). Another k-point moved its change by up to 0.24 eV in a test with a small gap, and by 0.03 or less in four others.", "barrier_eV": 0.76, "each_run_with_its_scf": ["3.8 minutes on 32 vCPUs, with 11 GiB", "3.7 minutes on 32 vCPUs, with 11 GiB"]}, {"method": "RPA+ on HSE06's orbitals", "program": "dft", "how": "HSE06's value, plus the change from HSE06 to exact exchange with random-phase correlation and a local short-range correction, evaluated once on HSE06's orbitals. That is for the whole cell of 64 sites at 500 eV, without the cores' correlation, at the one k-point (½, ½, 0).", "known_error": "It missed 18 measured barriers of vacancies in simple salts and oxides by 0.09 eV on average (at worst 0.34 too low). Other k-points moved its change by up to 0.05 eV in five hops in Si and Ge.", "barrier_eV": 0.76, "each_run_with_its_scf": ["4.8 minutes on 32 vCPUs, with 12 GiB", "4.7 minutes on 32 vCPUs, with 12 GiB"]}, {"method": "CCSD(T) embedded in RPA+", "program": "dft", "how": "The value in RPA+ on HSE06's orbitals, plus the change when coupled cluster with singles, doubles and perturbative triples replaces it for 56 electrons on and around 5 Cl and 8 Li, in the same cell and at the same k-point. It keeps about 8 to 11 virtual natural orbitals for each occupied one, with an MP2 correction for more. The rest of the crystal stays in RPA+.", "known_error": "It missed 18 measured barriers of vacancies in simple salts and oxides by 0.09 eV on average (at worst 0.34 too low). A larger region or more virtual orbitals moved it by up to 0.03 eV in five simple closed-shell hops.", "barrier_eV": 0.74, "each_run_with_its_scf_and_rpa": ["21.3 minutes on 32 vCPUs, with 28 GiB", "19.1 minutes on 32 vCPUs, with 29 GiB"]}], "warnings_in_those_runs": {"correlation_precision": "With these settings, the correlated method runs partly below double precision."}, "structures": {"about": "r²SCAN's places in the smaller cell, in Å, of the atoms near the change, at the minimum and then at the saddle, where like atoms are paired by nearness. A star marks CCSD(T)'s region.", "unit_cell_ang": [[5.112, 0.0, 0.0], [0.0, 5.112, 0.0], [0.0, 0.0, 5.112]], "supercell_ang": [[10.224, 0.0, 0.0], [0.0, 10.224, 0.0], [0.0, 0.0, 10.224]], "atoms": ["Cl* 0.00 0.00 0.00 → 1.22 -0.02 1.22", "Li* 2.50 0.00 -0.29 → 2.77 0.01 -0.33", "Li* -0.29 0.00 2.50 → -0.33 0.01 2.78", "Li* -0.06 2.56 -0.06 → 0.03 2.68 0.03", "Li* -0.06 -2.56 -0.06 → 0.03 -2.67 0.03", "Li* -2.61 0.00 -0.09 → -2.80 0.00 -0.07", "Li* -0.09 0.00 -2.61 → -0.07 0.00 -2.80", "Li* 2.50 -2.79 2.50 → 2.41 -2.67 2.41", "Li* 2.50 2.79 2.50 → 2.41 2.68 2.41", "Cl* 2.50 -2.50 0.00 → 2.57 -2.68 -0.13", "Cl* 0.00 -2.50 2.50 → -0.13 -2.68 2.57", "Cl* 2.50 2.50 0.00 → 2.56 2.67 -0.12", "Cl* 0.00 2.50 2.50 → -0.12 2.67 2.57"]}, "run_times": ["r²SCAN relaxation of the crystal, in the DFT code (8 atoms): 13 s on 16 vCPUs (AMD EPYC).", "r²SCAN relaxation, in the DFT code, 4 runs (63 to 215 atoms): 9 to 31 s each on 16 vCPUs (AMD EPYC).", "r²SCAN elastic band, in the DFT code, 2 runs (63 to 215 atoms): 24 to 66 s each on 32 vCPUs (AMD EPYC).", "r²SCAN single point, in the DFT code, 4 runs (63 to 215 atoms): 6 to 25 s each on 16 vCPUs (AMD EPYC).", "HSE06 single point, in the DFT code, 2 runs (63 atoms): 22 to 27 s each on 16 vCPUs (AMD EPYC).", "RPA+ single point on r²SCAN's orbitals, in the DFT code, 2 runs (63 atoms): 225 to 231 s each on 32 vCPUs (AMD EPYC).", "RPA+ single point on HSE06's orbitals, in the DFT code, 2 runs (63 atoms): 280 to 288 s each on 32 vCPUs (AMD EPYC).", "CCSD(T) within RPA+ single point on HSE06's orbitals, in the DFT code, 2 runs (63 atoms): 1,150 to 1,279 s each on 32 vCPUs (AMD EPYC)."]}